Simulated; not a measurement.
{"material": "P2₁ HfZrO₄(001) [ferroelectric hafnia (100)] on Pnma Ca₂Ge(001)", "family": "junctions of semiconductors and insulators", "design": {"substrate": "Ca2Ge", "film": "HfZrO4 P2_1", "fit": 1}, "method": "One abrupt interface between two stoichiometric slabs in vacuum, at 0 K, with the film strained to the substrate. Indices are on the axes of each space group's standard setting. Each crystal was relaxed beforehand in r²SCAN+rVV10 in VASP. The learned potential PET-MAD ranked its faces and endings, and with D3 chose the arrangement, and but for magnetic metals and some other magnets set the film's thinning and inner displacements and each slab's far face, which DFT holds as they are. r²SCAN+rVV10 in our DFT code (PAW, 480 eV, dipole correction) relaxed up to 6 Å on each side of the interface, and the same atoms of each slab alone, for up to three pairs of endings. The values are those of the pair with the highest work of separation less the cost of its two cuts, which is the potential's less what the bare slabs gain in DFT. Band edges are those of the unstrained bulk crystals in HSE06, plus any spin–orbit shift from r²SCAN in VASP, lined up by the atoms' potentials in each slab's middle, and followed to the interface along any field there.", "check_against_measurements": {"summary": "The valence offsets were compared with published measurements on 103 pairs, whatever face was measured, and the conduction offsets on 40, many of them derived from measured gaps. They were 0.91 and 0.93 eV off (root mean square). Half of the valence offsets were within 0.38 eV, but 19 missed by over 1 eV, and the worst by 3.9 eV. Sorted afterwards, those with a face that is said to be made neutral by a partly filled plane, or with a warning of a field, did no better than predicting no change, and those with a gap of over 6 eV were about 1.2 eV off. The work and the dipole are unchecked. About a fifth of the library was added after this comparison: most of its magnets, ordered alloys and semimetals, every crystal of over 24 atoms, and those with Pr, Nd or a noble gas.", "properties": {"valence offset": {"bar": "missed, with a mean error in a change of 0.92 eV, against a bar of 0.35 and 1.76 for predicting no change", "least_change_taken_as_resolved": "0.95 eV"}, "conduction offset": {"bar": "missed, with a mean error in a change of 0.70 eV, against a bar of 0.35 and 1.42 for predicting no change", "least_change_taken_as_resolved": "0.95 eV"}}}, "warnings": ["Under this face, HfZrO₄'s ordered cell has planes with unlike shares of Hf and Zr, where a random alloy's are alike. So its bare levels and the values belong to this ordering and ending, and needn't be the alloy's.", "HfZrO₄ is a small ordered cell, which stands for a crystal whose mixed atoms are usually disordered. Its gap and band edges may differ from a random one's by a few tenths of an eV.", "Nothing tests how far the two crystals would react in time, or whether this interface could be grown. Other faces, endings or oxygen contents can give very different values."], "caution": "Some of these results are doubtful; see the notes after them.", "substrate": {"formula": "Ca2Ge", "space_group": "Pnma", "lattice_lengths_A": [7.615, 4.823, 8.999], "face": "(001)", "cells_in_the_ending": 1, "outer_planes_before_relaxing": "Ca, CaGe at 0.8 Å, CaGe at 2.4 Å", "on_the_relaxed_bare_face": "each element's outermost atom lies at a depth of 0.0 Å for Ca and 0.7 Å for Ge", "hse06_gap_eV": 0.69, "r2scan_rvv10_gap_without_spin_orbit_coupling_eV": 0.56, "spin_orbit_coupling_included": true, "bare_ionisation_energy_eV": 2.73, "bare_electron_affinity_eV": 2.03}, "film": {"formula": "HfZrO4", "space_group": "P2_1", "lattice_lengths_A": [5.039, 5.06, 5.247], "face": "(001)", "cells_in_the_ending": 1, "outer_planes_before_relaxing": "O, O at 0.5 Å, Hf at 1.0 Å, Hf at 1.4 Å (the cut goes through a plane of O₂, and leaves it partly filled, with O)", "on_the_relaxed_bare_face": "each element's outermost atom lies at a depth of 0.0 Å for O, 0.9 Å for Hf and 3.6 Å for Zr", "note": "The lattice lengths are the unstrained crystal's, and the bare levels the strained film's.", "hse06_gap_eV": 5.72, "r2scan_rvv10_gap_without_spin_orbit_coupling_eV": 4.6, "spin_orbit_coupling_included": true, "bare_ionisation_energy_eV": 8.74, "bare_electron_affinity_eV": 3.02}, "fit": "3 cells of HfZrO₄(001) on 2 of Ca₂Ge(001), with [100] along [010], in 73.5 Å² and 204 atoms; the film is strained by +0.3% and −4.3% in the plane and +2.0% along its normal", "values": {"valence_offset_eV": -4.88, "conduction_offset_eV": 0.15, "work_of_separation_J_per_m2": 1.3, "shortest_distance_across_A": 2.3, "interface_dipole_eV": 1.13, "alignment": "between types I and II, as the two conduction edges are nearly level"}, "standard_errors": {"work_of_separation_J_per_m2": 0.01, "valence_offset_eV": 0.06, "conduction_offset_eV": 0.06, "interface_dipole_eV": 0.01, "shortest_distance_across_A": 0.01}, "definitions": {"valence_offset_eV": "The film's valence edge less the substrate's.", "conduction_offset_eV": "The film's conduction edge less the substrate's.", "work_of_separation_J_per_m2": "The energy to part the interface into two relaxed slabs, with the film still strained.", "shortest_distance_across_A": "The shortest distance between an atom of the substrate and one of the film.", "interface_dipole_eV": "How far joining raises the film's levels against the substrate's, from where a common vacuum level puts them.", "standard_errors": "Rough allowances for tied endings, a field in a slab, charge in r²SCAN's bands or a semimetal's gap on the k-mesh. They aren't statistical, and leave out the method's own error."}, "search": ["the learned potential PET-MAD, with D3's dispersion, relaxed 32 placings of 2 pairs of endings, and has a work of separation of 1.50 J/m² for this one", "Ca₂Ge ends, before relaxing and in one cell of its face, in Ca, CaGe at 0.8 Å, CaGe at 2.4 Å", "HfZrO₄ ends, before relaxing and in one cell of its face, in O, O at 0.5 Å, Hf at 1.0 Å, Hf at 1.4 Å (the cut goes through a plane of O₂, and leaves it partly filled, with O)", "HfZrO₄'s indices are on its ordered cell's axes, and its (001) is the (100) face of its parent ferroelectric hafnia", "HfZrO₄ is chiral, and the search may have laid it in either hand"], "other_endings": ["in the same DFT with HfZrO₄ ending in O, O at 0.5 Å, Zr at 1.1 Å, Zr at 1.4 Å (the cut goes through a plane of O₂, and leaves it partly filled, with O), which ranks 0.03 J/m² behind: valence offset −4.75 eV, conduction offset +0.27 eV, dipole +1.11 eV and work of separation 1.27 J/m², with a bare ionisation energy of 8.59 eV for HfZrO₄ and O–Ca nearest across (its joined cell's furthest atom, of O, moved 1.09 Å)", "another pair of endings ties with the first, in this ranking or in the potential's alone, so its values could have come first"], "bonding": "shortest distance across 2.30 Å (O–Ca, the film's atom first); contacts within 1.17 times their covalent radii and 0.7 Å of both atoms' shortest: O–Ca 9.5 per nm² at 2.30–2.56 Å, Hf–Ge 2.7 per nm² at 2.80–3.01 Å", "structure": {"cell_A": [[4.823, 0.0, 0.0], [0.0, 15.231, 0.0], [0.0, 0.0, 57.6]], "symbols": "Ca Ge Ca Ca Ge Ca Ca Ge Ca Ca Ge Ca Ca Ge Ca Ca Ge Ca Ca Ge Ca Ca Ge Ca Ca Ge Ca Ca Ge Ca Ca Ge Ca Ca Ge Ca Ca Ge Ca Ca Ge Ca Ca Ge Ca Ca Ge Ca Ca Ge Ca Ca Ge Ca Ca Ge Ca Ca Ge Ca O O Zr Zr O O O O Hf Hf O O O O Zr Zr O O O O Hf Hf O O O O Zr Zr O O O O Hf Hf O O O O Zr Zr O O O O Hf Hf O O O O Zr Zr O O O O Hf Hf O O O O Zr Zr O O O O Hf Hf O O O O Zr Zr O O O O Hf Hf O O O O Zr Zr O O O O Hf Hf O O O O Zr Zr O O O O Hf Hf O O O O Zr Zr O O O O Hf Hf O O O O Zr Zr O O O O Hf Hf O O O O Zr Zr O O O O Hf Hf O O", "substrate_atoms": 60, "positions_from_the_learned_potential_A": [[3.62, 3.53, 7.05], [1.2, 1.95, 7.71], [1.2, 6.62, 7.71], [3.61, 1.08, 9.21], [3.61, 5.69, 9.33], [1.2, 3.7, 10.1], [1.21, 7.52, 11.38], [3.62, 1.93, 12.06], [3.62, 4.98, 12.3], [1.21, 2.63, 13.67], [1.21, 5.68, 13.91], [3.62, 0.14, 14.59], [3.62, 3.95, 15.88], [1.21, 1.88, 16.56], [1.21, 6.44, 16.8], [3.62, 1.17, 18.17], [3.62, 5.74, 18.41], [1.21, 3.67, 19.09], [1.21, 7.47, 20.38], [3.62, 1.93, 21.06], [3.62, 4.98, 21.3], [1.21, 2.63, 22.67], [1.21, 5.68, 22.91], [3.6, 0.12, 23.7], [3.62, 3.78, 24.89], [1.2, 1.93, 25.53], [1.25, 6.32, 25.78], [3.54, 1.19, 27.58], [3.65, 5.37, 27.4], [1.1, 3.85, 27.93], [3.62, 11.15, 7.05], [1.2, 9.57, 7.71], [1.2, 14.23, 7.71], [3.61, 8.7, 9.21], [3.61, 13.31, 9.33], [1.2, 11.32, 10.1], [1.21, 15.13, 11.38], [3.62, 9.55, 12.06], [3.62, 12.6, 12.3], [1.21, 10.25, 13.67], [1.21, 13.3, 13.91], [3.62, 7.76, 14.59], [3.62, 11.56, 15.88], [1.21, 9.49, 16.56], [1.21, 14.06, 16.8], [3.62, 8.79, 18.17], [3.62, 13.35, 18.41], [1.21, 11.28, 19.09], [1.21, 15.09, 20.38], [3.62, 9.55, 21.06], [3.62, 12.6, 21.3], [1.21, 10.25, 22.67], [1.21, 13.3, 22.91], [3.64, 7.74, 23.64], [3.6, 11.49, 24.9], [1.21, 9.33, 25.57], [1.16, 14.26, 25.78], [3.71, 8.36, 27.46], [3.58, 13.42, 27.11], [1.18, 11.5, 27.8], [4.66, 10.13, 50.55], [2.3, 12.87, 50.37], [3.55, 11.46, 49.6], [1.04, 14.06, 49.37], [2.05, 10.59, 48.7], [4.59, 12.71, 48.4], [4.56, 10.18, 47.9], [2.05, 13.18, 47.53], [1.01, 11.47, 46.95], [3.59, 14.03, 46.59], [2.61, 10.73, 46.04], [0.08, 12.72, 45.59], [0.09, 10.18, 45.3], [2.66, 13.35, 44.78], [3.59, 11.46, 44.27], [0.98, 14.0, 43.89], [1.9, 10.81, 43.39], [4.47, 12.72, 42.82], [4.47, 10.18, 42.64], [1.93, 13.34, 42.09], [0.97, 11.48, 41.59], [3.6, 14.01, 41.22], [2.64, 10.79, 40.72], [0.1, 12.72, 40.16], [0.1, 10.18, 39.99], [2.67, 13.35, 39.42], [3.59, 11.46, 38.91], [0.98, 14.0, 38.54], [1.9, 10.81, 38.03], [4.47, 12.72, 37.46], [4.47, 10.18, 37.29], [1.93, 13.34, 36.74], [0.98, 11.48, 36.24], [3.6, 14.01, 35.86], [2.64, 10.79, 35.36], [0.09, 12.75, 34.87], [0.14, 10.17, 34.59], [2.65, 13.28, 34.02], [3.66, 11.49, 33.61], [1.08, 14.07, 33.13], [2.27, 10.43, 32.51], [0.02, 12.59, 32.34], [4.7, 10.16, 31.9], [2.33, 13.14, 31.23], [1.2, 11.5, 31.01], [3.6, 13.9, 29.94], [2.29, 10.36, 29.67], [0.0, 12.25, 29.64], [4.66, 15.21, 50.55], [2.3, 2.71, 50.37], [3.55, 1.31, 49.6], [1.04, 3.9, 49.37], [2.05, 0.44, 48.7], [4.59, 2.56, 48.4], [4.56, 0.02, 47.9], [2.05, 3.03, 47.53], [1.01, 1.32, 46.95], [3.59, 3.88, 46.59], [2.61, 0.58, 46.04], [0.08, 2.57, 45.59], [0.09, 0.03, 45.3], [2.66, 3.19, 44.78], [3.59, 1.3, 44.27], [0.98, 3.84, 43.89], [1.9, 0.66, 43.39], [4.47, 2.57, 42.82], [4.47, 0.03, 42.64], [1.93, 3.18, 42.09], [0.97, 1.32, 41.59], [3.6, 3.86, 41.22], [2.64, 0.64, 40.72], [0.1, 2.57, 40.16], [0.1, 0.03, 39.99], [2.67, 3.19, 39.42], [3.59, 1.3, 38.91], [0.98, 3.84, 38.54], [1.9, 0.66, 38.03], [4.47, 2.57, 37.46], [4.47, 0.03, 37.29], [1.93, 3.18, 36.74], [0.98, 1.32, 36.24], [3.6, 3.86, 35.86], [2.64, 0.64, 35.36], [0.08, 2.58, 34.81], [0.06, 0.05, 34.44], [2.62, 3.22, 34.03], [3.52, 1.41, 33.58], [0.96, 3.84, 33.1], [2.08, 0.54, 32.46], [4.66, 2.36, 32.17], [4.78, 14.95, 31.17], [2.13, 2.99, 31.31], [1.1, 1.32, 30.71], [3.46, 3.96, 30.27], [2.48, 0.44, 29.55], [4.71, 2.49, 29.43], [4.66, 5.05, 50.55], [2.3, 7.79, 50.37], [3.55, 6.39, 49.6], [1.04, 8.98, 49.37], [2.05, 5.51, 48.7], [4.59, 7.64, 48.4], [4.56, 5.1, 47.9], [2.05, 8.11, 47.53], [1.01, 6.4, 46.95], [3.59, 8.96, 46.59], [2.61, 5.65, 46.04], [0.08, 7.64, 45.59], [0.09, 5.11, 45.3], [2.66, 8.27, 44.78], [3.59, 6.38, 44.27], [0.98, 8.92, 43.89], [1.9, 5.73, 43.39], [4.47, 7.64, 42.82], [4.47, 5.11, 42.64], [1.93, 8.26, 42.09], [0.97, 6.4, 41.59], [3.6, 8.94, 41.22], [2.64, 5.71, 40.72], [0.1, 7.64, 40.16], [0.1, 5.1, 39.99], [2.67, 8.27, 39.42], [3.59, 6.38, 38.91], [0.98, 8.92, 38.54], [1.9, 5.73, 38.03], [4.47, 7.64, 37.46], [4.47, 5.11, 37.29], [1.93, 8.26, 36.74], [0.98, 6.4, 36.24], [3.6, 8.94, 35.86], [2.64, 5.71, 35.36], [0.06, 7.61, 34.8], [0.04, 5.07, 34.5], [2.62, 8.17, 34.09], [3.46, 6.33, 33.55], [0.95, 8.81, 33.24], [1.83, 5.67, 32.54], [4.41, 7.6, 32.2], [4.36, 5.06, 31.64], [1.89, 8.01, 31.38], [0.75, 6.51, 30.72], [3.4, 9.1, 30.83], [1.85, 5.14, 29.81], [4.48, 8.01, 29.6]], "relaxed_positions_A": [[3.62, 3.53, 7.05], [1.2, 1.95, 7.71], [1.2, 6.62, 7.71], [3.61, 1.08, 9.21], [3.61, 5.69, 9.33], [1.2, 3.7, 10.1], [1.21, 7.52, 11.38], [3.62, 1.93, 12.06], [3.62, 4.98, 12.3], [1.21, 2.63, 13.67], [1.21, 5.68, 13.91], [3.62, 0.14, 14.59], [3.62, 3.95, 15.88], [1.21, 1.88, 16.56], [1.21, 6.44, 16.8], [3.62, 1.17, 18.17], [3.62, 5.74, 18.41], [1.21, 3.67, 19.09], [1.21, 7.47, 20.38], [3.62, 1.93, 21.06], [3.62, 4.98, 21.3], [1.21, 2.63, 22.67], [1.21, 5.68, 22.91], [3.58, 0.14, 23.63], [3.65, 3.82, 24.89], [1.22, 2.0, 25.57], [1.27, 6.34, 25.79], [3.55, 1.22, 27.53], [3.67, 5.41, 27.57], [1.11, 3.85, 27.93], [3.62, 11.15, 7.05], [1.2, 9.57, 7.71], [1.2, 14.23, 7.71], [3.61, 8.7, 9.21], [3.61, 13.31, 9.33], [1.2, 11.32, 10.1], [1.21, 15.13, 11.38], [3.62, 9.55, 12.06], [3.62, 12.6, 12.3], [1.21, 10.25, 13.67], [1.21, 13.3, 13.91], [3.62, 7.76, 14.59], [3.62, 11.56, 15.88], [1.21, 9.49, 16.56], [1.21, 14.06, 16.8], [3.62, 8.79, 18.17], [3.62, 13.35, 18.41], [1.21, 11.28, 19.09], [1.21, 15.09, 20.38], [3.62, 9.55, 21.06], [3.62, 12.6, 21.3], [1.21, 10.25, 22.67], [1.21, 13.3, 22.91], [3.64, 7.77, 23.57], [3.62, 11.54, 24.86], [1.23, 9.33, 25.58], [1.15, 14.32, 25.77], [3.72, 8.45, 27.38], [3.57, 13.44, 27.13], [1.18, 11.5, 27.75], [4.65, 10.06, 50.49], [2.29, 12.8, 50.31], [3.54, 11.39, 49.54], [1.03, 13.99, 49.32], [2.04, 10.52, 48.64], [4.58, 12.65, 48.34], [4.56, 10.11, 47.84], [2.05, 13.11, 47.48], [1.0, 11.41, 46.9], [3.58, 13.96, 46.53], [2.61, 10.66, 45.98], [0.08, 12.65, 45.54], [0.08, 10.12, 45.24], [2.66, 13.28, 44.72], [3.58, 11.39, 44.21], [0.97, 13.93, 43.84], [1.9, 10.74, 43.33], [4.47, 12.65, 42.76], [4.46, 10.12, 42.59], [1.92, 13.27, 42.03], [0.97, 11.41, 41.53], [3.59, 13.95, 41.16], [2.64, 10.72, 40.66], [0.09, 12.65, 40.11], [0.09, 10.11, 39.94], [2.66, 13.28, 39.37], [3.58, 11.39, 38.86], [0.97, 13.93, 38.48], [1.9, 10.74, 37.97], [4.47, 12.65, 37.4], [4.47, 10.12, 37.23], [1.92, 13.27, 36.68], [0.97, 11.41, 36.18], [3.59, 13.95, 35.81], [2.64, 10.72, 35.31], [0.07, 12.67, 34.86], [0.13, 10.1, 34.55], [2.64, 13.22, 33.99], [3.67, 11.42, 33.54], [1.11, 14.05, 33.03], [2.24, 10.39, 32.48], [0.0, 12.57, 32.32], [4.67, 10.14, 31.88], [2.3, 13.12, 31.21], [1.16, 11.49, 30.96], [3.59, 13.89, 29.9], [2.27, 10.38, 29.64], [-0.05, 12.2, 29.62], [4.65, 15.14, 50.49], [2.29, 2.65, 50.31], [3.54, 1.24, 49.54], [1.03, 3.84, 49.32], [2.04, 0.37, 48.64], [4.58, 2.49, 48.34], [4.56, -0.05, 47.84], [2.05, 2.96, 47.48], [1.0, 1.25, 46.9], [3.58, 3.81, 46.53], [2.61, 0.51, 45.98], [0.08, 2.5, 45.54], [0.08, -0.04, 45.24], [2.66, 3.13, 44.72], [3.58, 1.24, 44.21], [0.97, 3.77, 43.84], [1.9, 0.59, 43.33], [4.47, 2.5, 42.76], [4.46, -0.04, 42.59], [1.92, 3.11, 42.03], [0.97, 1.25, 41.53], [3.59, 3.79, 41.16], [2.64, 0.57, 40.66], [0.09, 2.5, 40.11], [0.09, -0.04, 39.94], [2.66, 3.13, 39.37], [3.58, 1.24, 38.86], [0.97, 3.77, 38.48], [1.9, 0.59, 37.97], [4.47, 2.5, 37.4], [4.47, -0.04, 37.23], [1.92, 3.11, 36.68], [0.97, 1.25, 36.18], [3.59, 3.79, 35.81], [2.64, 0.57, 35.31], [0.07, 2.51, 34.81], [0.07, -0.02, 34.41], [2.62, 3.17, 34.0], [3.56, 1.37, 33.51], [1.0, 3.83, 33.02], [2.1, 0.52, 32.44], [4.69, 2.34, 32.16], [4.81, 14.93, 31.15], [2.16, 2.96, 31.3], [1.11, 1.32, 30.65], [3.47, 3.96, 30.2], [2.52, 0.44, 29.55], [4.73, 2.48, 29.43], [4.65, 4.99, 50.49], [2.29, 7.72, 50.31], [3.54, 6.32, 49.54], [1.03, 8.91, 49.32], [2.04, 5.45, 48.64], [4.58, 7.57, 48.34], [4.56, 5.03, 47.84], [2.05, 8.04, 47.48], [1.0, 6.33, 46.9], [3.58, 8.89, 46.53], [2.61, 5.58, 45.98], [0.08, 7.58, 45.54], [0.08, 5.04, 45.24], [2.66, 8.2, 44.72], [3.58, 6.31, 44.21], [0.97, 8.85, 43.84], [1.9, 5.67, 43.33], [4.47, 7.58, 42.76], [4.46, 5.04, 42.59], [1.92, 8.19, 42.03], [0.97, 6.33, 41.53], [3.59, 8.87, 41.16], [2.64, 5.65, 40.66], [0.09, 7.57, 40.11], [0.09, 5.04, 39.94], [2.66, 8.2, 39.37], [3.58, 6.31, 38.86], [0.97, 8.85, 38.48], [1.9, 5.67, 37.97], [4.47, 7.58, 37.4], [4.47, 5.04, 37.23], [1.92, 8.19, 36.68], [0.97, 6.33, 36.18], [3.59, 8.87, 35.81], [2.64, 5.65, 35.31], [0.06, 7.55, 34.77], [0.06, 5.01, 34.5], [2.62, 8.14, 34.05], [3.49, 6.27, 33.47], [0.96, 8.75, 33.15], [1.8, 5.69, 32.56], [4.37, 7.58, 32.14], [4.34, 5.04, 31.65], [1.85, 7.98, 31.28], [0.65, 6.51, 30.58], [3.35, 9.12, 30.76], [1.77, 5.08, 29.86], [4.46, 8.09, 29.53]], "largest_force_eV_per_A": 0.044}, "notes_on_the_results": {"warnings": ["HfZrO₄'s bare levels, and so the dipole, are those of its partly filled plane, and may be far from a real surface's. So may the line-up, where the crystals hardly bond."]}, "run_times": ["structure search with the learned potential PET-MAD and D3 (204 atoms): 449 s on 16 vCPUs (AMD EPYC).", "r²SCAN+rVV10 potentials and edges of a bulk crystal in our DFT code, 2 runs (12 atoms): 6 to 9 s each on 16 vCPUs (AMD EPYC).", "HSE06 band edges of a bulk crystal in our DFT code, 2 runs (12 atoms): 10 to 15 s each on 16 vCPUs (AMD EPYC, Intel Xeon).", "r²SCAN+rVV10 relaxation of a slab in our DFT code, 5 runs (60 to 204 atoms): 51 to 2,714 s each on 16 vCPUs (AMD EPYC, Intel Xeon).", "r²SCAN+rVV10 single point of a slab in our DFT code, 2 runs (204 atoms): 227 to 392 s each on 60 vCPUs (AMD EPYC, Intel Xeon).", "r²SCAN+rVV10 single point of a slab in our DFT code, 3 runs (60 to 144 atoms): 36 to 265 s each on 16 vCPUs (AMD EPYC, Intel Xeon)."]}